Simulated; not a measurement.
{"property": "nucleation of a metal on a surface: a small cluster, flat against heaped", "metal": "Sb", "atoms": 5, "substrate": "monolayer WSe₂", "series": ["Sb clusters on monolayer WSe₂, by the number of atoms", "Clusters of 5 atoms on monolayer WSe₂, by the metal", "Clusters of 5 Sb atoms, by the substrate"], "slab": "It's one free-standing layer. Its cell has 48 atoms.", "method": "Plane-wave PAW DFT in our DFT code, with a dipole correction, a 2×2 k-mesh and 0.03 eV of Gaussian smearing, from which the energies are extrapolated to none. r²SCAN+rVV10 (cutoff 450 eV) chose the structures. PBEsol (420 eV) and rev-vdW-DF2 (420 eV) relaxed those again wherever they give a value, with no wider search. Each of these has its own lattice constant. In our DFT code each final energy had a search for lower electronic states with collinear spins, which doesn't try every magnetic order. There is no spin–orbit, zero-point or thermal term, and no vibrations were calculated. The free atom is in each method's lowest state, which needn't be the real atom's.", "search": "The learned potentials PET-MAD-S v1.6.0 and PET-OMat-S v1.0.0 (with D3) and a third one relaxed 506 random, grown and altered starts, and any that split or came within 4.3 Å of its periodic image was dropped. r²SCAN+rVV10 at 450 eV on a 1×1 k-mesh shifted off Γ began to relax 15 of their low structures, and went on with 5, of which 3 had the full settings. A potential also chose some of the relaxations' steps, but every structure here ends on DFT's own forces (at most 0.06 eV/Å, or 0.08 in the other relaxed methods).", "definitions": "A cluster is heaped if an atom sits on top of others, or stands over 1.2 Å above one and clearly further from the slab, so an upright one counts. Any other is called flat, and can be tilted, puckered or even three-dimensional. Either may be a saddle. One under which a bond of the slab has parted counts apart, as reacted. Reactions, alloying and defects weren't searched for. But for their difference, the energies are of the lower of flat and heaped, and a positive binding is a gain.", "known_errors": "This method missed our own marks against measurements. In r²SCAN+rVV10, dimers' binding on metals had a median error of 47% (0.09 eV; always guessing the measured median gives 34%), too strong in 6 of 14, with the right sign in 10 of 11 changes over 0.1 eV. Lone atoms' binding, nearly all on metals, had a median error of 26% (0.53 eV; always guessing the measured median gives 15%), too strong in 21 of 26, with the right sign in 48 of 62 changes over 0.1 eV. Whether the flat cluster of six is the lower gave the observed wetting in 50 of 59 pairs, and wrongly said 'wets' in 9 and 'does not wet' in 0, while guessing that metals alone are wetted gets 50. No nitride, silica or passivated face was among these. A search of twice the effort from another seed, on 25 random pairs of this sort, ended over 0.1 eV lower for 8 of 129 structures and as much higher for 1 (by at most 1.2 eV, or 11% of that one's binding against free atoms). It found 6 forms that the first hadn't, and missed 3. With a denser mesh (and a metal one layer thicker) or a wider sheet, the binding per atom of 12 clusters of four against free atoms moved by at most 0.09 eV (2%). Heaped less flat moved by at most 0.11 eV (10% of its mean size), but for one case whose new search missed the lowest heap, by 2.0 eV.", "energies_eV": {"heaped less flat, for the whole cluster (positive if flat is lower)": {"r²SCAN+rVV10": -0.93, "PBEsol": -1.03, "rev-vdW-DF2": -0.81}, "binding per atom, against lone adatoms": {"r²SCAN+rVV10": 2.02, "PBEsol": 2.3, "rev-vdW-DF2": 2.12}, "binding of the last atom, against a lone adatom": {"r²SCAN+rVV10": 1.44, "PBEsol": 1.7, "rev-vdW-DF2": 1.55}, "binding per atom, against free atoms": {"r²SCAN+rVV10": 2.27, "PBEsol": 2.54, "rev-vdW-DF2": 2.42}, "binding against two clusters, of 3 and 2 atoms": {"r²SCAN+rVV10": 2.37, "PBEsol": 2.5, "rev-vdW-DF2": 2.12}}, "agreement_on_the_sign": {"heaped less flat, for the whole cluster (positive if flat is lower)": "all 3 methods agree", "binding per atom, against lone adatoms": "all 3 methods agree"}, "structures_in_r²SCAN+rVV10": {"surface_cell_ang": [[13.2, 0.0], [6.6, 11.43]], "flat": {"shape": "planar", "raised_atoms": 0, "distances_between_neighbours_ang": [2.67, 2.68, 2.73, 2.75, 2.78], "each_atom's_nearest_in_the_slab_ang": ["Se 3.78", "Se 3.63", "Se 3.60", "Se 3.73", "Se 3.98"], "heights_over_the_clean_slab's_highest_atom_but_H_ang": [3.62, 3.37, 3.37, 3.58, 3.59], "largest_move_of_a_slab_atom_but_H_ang": 0.02, "bader_charge_e": 0.09, "atoms'_Hirshfeld_moments_muB": [0.3, -0.1, -0.1, 0.3, 0.5], "moment_of_the_cell_muB": 1.0, "highest_filled_and_lowest_empty_level_on_the_mesh_from_the_vacuum_eV": [-5.5, -4.99], "binding_within_the_cluster_lifted_off_and_frozen_eV": 9.49, "binding_of_that_frozen_cluster_to_the_slab_eV": 0.91, "distance_to_its_periodic_image_ang": 8.7, "atoms_from_its_middle_ang": ["Sb -2.26 -0.31 0.12", "Sb -0.49 -2.31 -0.14", "Sb 1.71 1.61 -0.13", "Sb -0.90 2.12 0.07", "Sb 1.95 -1.12 0.08"], "nearest_slab_atoms_ang": ["Se 1.62 2.85 -3.52", "Se -1.69 -2.88 -3.52", "Se -1.67 2.84 -3.50", "Se -3.33 -0.02 -3.50", "Se 3.28 -0.02 -3.50", "Se 1.63 -2.88 -3.50", "Se -0.03 -0.02 -3.49"]}, "heaped": {"shape": "three-dimensional", "raised_atoms": 1, "distances_between_neighbours_ang": [2.81, 2.84, 2.84, 2.86, 2.86, 2.88, 2.88], "each_atom's_nearest_in_the_slab_ang": ["Se 3.58", "Se 4.05", "Se 4.11", "Se 5.88", "Se 3.85"], "heights_over_the_clean_slab's_highest_atom_but_H_ang": [3.09, 3.79, 3.84, 5.84, 3.35], "largest_move_of_a_slab_atom_but_H_ang": 0.01, "bader_charge_e": 0.11, "atoms'_Hirshfeld_moments_muB": [0.7, 0.0, 0.0, 0.1, 0.1], "moment_of_the_cell_muB": 1.0, "highest_filled_and_lowest_empty_level_on_the_mesh_from_the_vacuum_eV": [-4.65, -3.69], "binding_within_the_cluster_lifted_off_and_frozen_eV": 10.57, "binding_of_that_frozen_cluster_to_the_slab_eV": 0.76, "distance_to_its_periodic_image_ang": 9.4, "atoms_from_its_middle_ang": ["Sb -0.02 -2.18 -0.89", "Sb 1.88 -0.19 -0.19", "Sb -1.89 -0.18 -0.14", "Sb 0.03 0.62 1.86", "Sb 0.00 1.93 -0.63"], "nearest_slab_atoms_ang": ["Se 1.64 -2.86 -3.99", "Se -1.68 -2.86 -3.99", "Se -0.02 -0.01 -3.99", "Se 1.63 2.85 -3.99", "Se -1.67 2.85 -3.99", "Se 3.28 -0.01 -3.99"]}}, "lone_adatom": {"binding_against_the_free_atom_eV": {"r²SCAN+rVV10": 0.25, "PBEsol": 0.24, "rev-vdW-DF2": 0.3}, "in_r²SCAN+rVV10": {"each_atom's_nearest_in_the_slab_ang": ["Se 3.72"], "heights_over_the_clean_slab's_highest_atom_but_H_ang": [3.2], "largest_move_of_a_slab_atom_but_H_ang": 0.0, "bader_charge_e": 0.05, "atoms'_Hirshfeld_moments_muB": [2.7], "moment_of_the_cell_muB": 3.0, "highest_filled_and_lowest_empty_level_on_the_mesh_from_the_vacuum_eV": [-5.35, -3.6]}}, "free_atom's_unpaired_electrons": {"r²SCAN+rVV10": 3.0, "PBEsol": 3.0, "rev-vdW-DF2": 3.0, "HSE06+D3(BJ)": 3.0, "r²SCAN+rVV10 in VASP": 3.0}, "clean_slab_in_r²SCAN+rVV10": {"band_edges_from_the_vacuum_on_a_3x3_mesh_through_Gamma_eV": [-5.35, -3.64]}, "other_runs": "Those of the lone adatom, the clean slab and the other references are in this pair's record of two atoms, and each smaller cluster's in its own.", "run_times": ["relaxations with a learned potential, and not DFT, 4 runs (53 atoms): 1 to 21 s each on one shared H100.", "search for a cluster's structures on the learned potential PET-MAD-S v1.6.0 (53 atoms): 238 s on 8 vCPUs (Intel Xeon).", "search for a cluster's structures on the learned potential PET-OMat-S v1.0.0 (53 atoms): 323 s on 8 vCPUs (Intel Xeon).", "r²SCAN+rVV10 points of a first look at a cluster, in our DFT code, 4 runs (53 atoms): 93 to 355 s each on 8 vCPUs (AMD EPYC, Intel Xeon).", "r²SCAN+rVV10 points of a first look at a cluster (first steps chosen on PET-MAD-S v1.6.0, corrected to them), in our DFT code, 5 runs (53 atoms): 103 to 216 s each on 8 vCPUs (AMD EPYC, Intel Xeon).", "r²SCAN+rVV10 points of a first look at a cluster (first steps chosen on PET-OMat-S v1.0.0, corrected to them), in our DFT code, 6 runs (53 atoms): 104 to 196 s each on 8 vCPUs (AMD EPYC).", "r²SCAN+rVV10 points that relax a cluster, in our DFT code, 2 runs (53 atoms): 40 to 46 s each on 8 vCPUs (AMD EPYC).", "r²SCAN+rVV10 points that relax a cluster (first steps chosen on PET-OMat-S v1.0.0, corrected to them), in our DFT code, 2 runs (53 atoms): 56 to 288 s each on 8 vCPUs (AMD EPYC).", "r²SCAN+rVV10 points that relax a cluster (first steps chosen on PET-MAD-S v1.6.0, corrected to them), in our DFT code (53 atoms): 96 s on 8 vCPUs (AMD EPYC).", "r²SCAN+rVV10 points that relax a cluster, with the search for lower states, in our DFT code, 2 runs (53 atoms): 391 to 553 s each on 16 vCPUs (AMD EPYC, Intel Xeon).", "r²SCAN+rVV10 points that relax a cluster, with the search for lower states (first steps chosen on PET-OMat-S v1.0.0, corrected to them), in our DFT code (53 atoms): 392 s on 16 vCPUs (Intel Xeon).", "PBEsol points that relax a cluster, with the search for lower states, in our DFT code (53 atoms): 253 s on 16 vCPUs (AMD EPYC).", "rev-vdW-DF2 points that relax a cluster, with the search for lower states, in our DFT code (53 atoms): 298 s on 16 vCPUs (AMD EPYC).", "r²SCAN+rVV10 single points of a cluster lifted off its slab, with the search for lower states, in our DFT code, 2 runs (5 atoms): 81 to 114 s each on 8 vCPUs (AMD EPYC 9755).", "PBEsol points that relax a cluster, with the search for lower states (first steps chosen on PET-OMat-S v1.0.0, corrected to them), in our DFT code (53 atoms): 110 s on 16 vCPUs (AMD EPYC).", "rev-vdW-DF2 points that relax a cluster, with the search for lower states (first steps chosen on PET-OMat-S v1.0.0, corrected to them), in our DFT code (53 atoms): 136 s on 16 vCPUs (AMD EPYC)."]}